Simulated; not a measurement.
{"material": "epitaxial SrTiO₃ on Si(001), with 6 added O atoms", "what": "A dielectric film's permittivity, and the inverse capacitance of its ideal interface, calculated in r²SCAN+rVV10", "check_against_measurements": "Neither the interface capacitance nor the permittivity was checked against measurements on such a channel. On six capacitors the same method's interface capacitance failed its check, doing worse than guessing. So it is only this model interface's, and shouldn't be taken for a real device's.", "starting_cell": "A slab has 20 Å of the channel, at r²SCAN's lattice from VASP, under 15 Å of the insulator, in a cell of 59 Å² with vacuum on both sides. Hydrogen closes the channel's back, and one of its deep planes is held. The film's crystal is of the Pm-3m type, strained in the plane by -1.4%. The channel's top atoms form rows of dimers, with half a layer of Sr in their troughs, and the film begins and ends with a plane of its alkaline-earth oxide. The interface has no added oxygen, or one O on each atom of a dimer (four a cell), or one within each dimer too (six). Each was started at three shifts. r²SCAN in our DFT code (PAW, 500 eV) relaxed 9 slabs, to 0.04 eV/Å. The lowest sound one with each amount of oxygen is kept. The runs that made it aren't among those below.", "relaxation": "r²SCAN+rVV10 in our DFT code relaxed that cell again, to 0.01 eV/Å, on r²SCAN's lattice, at which it leaves the channel in slight tension (about 0.6% in Ge), with no spin and with only its lowest 3 Å held. No atom moved more than 0.23 Å. It wasn't searched for unstable modes.", "warnings": ["The channel is only about 2 to 3 nm thick, so it is a quantum well and not a wafer's inversion layer. The inverse capacitance includes the carriers' depth in it, and so depends on its thickness, on their sign and density, and on whether the interface holds them. In many such cells they spread through the whole well.", "The k-mesh is too coarse to resolve the subbands away from Γ, or any other valleys, and there is no spin–orbit coupling. Neither effect was tested."], "definitions": "The permittivity is along the film's normal. For a film of thickness t, 1/C per area is t/(ε ε₀) plus this one interface's inverse capacitance, and a capacitor's other interface adds its own. t counts from an arbitrary plane between the two sides, at the height 28.63 Å in the structure below, and each Å by which that plane is moved into the film adds 11.29/ε m²/F. A negative value only means that the film acts thinner than t. The added oxide thickness is the same quantity in Å of SiO₂. The channel's quantum capacitance is left out, and is a further term in series, which can be far larger.", "with_relaxed_ions": {"method": "r²SCAN+rVV10, on 4×4 k-points with 0.026 eV of Fermi–Dirac smearing. A charged sheet over the film draws in 3×10¹² electrons per cm², and the values come from a straight line through the potential's change in the film. The ions relax in its field, at 0 K, with the film free along its normal and in shear but clamped in its plane. Constant forces cancel those that the first relaxation left.", "program": "Our DFT code (PAW, 500 eV)", "known_error": "The inverse capacitance depends on the model by several m²/F. Two of CaF₂ on Si(111), with 20 and 30 Å of Si, differ by 3.2. Four of SiO₂ on Si(001), with different bonding, were nearly 5 apart in a trial, which missed our bar of 2.9. The permittivity's error is unknown here. In thicker, unstrained crystalline films on metals it was a median of 4% from measurements, but four of five above 30 were 18 to 110% too high.", "warnings": ["Some of these results are doubtful; see the notes after them."], "why_null": "The film is too thin or uneven for one permittivity, which varies by 64% in its middle.", "errors_from_the_lines_bend_and_any_leak_alone": {"permittivity": 200.0, "inverse_capacitance_m2_per_F": 0.2}, "static_permittivity": null, "inverse_interface_capacitance_m2_per_F": 12.5, "added_oxide_thickness_A": 4.3, "notes_on_the_results": {"warnings": ["The gate stack's results may be inaccurate because the permittivity varies by 64.5% near the middle of the film. Use a thicker film of one material.", "So high a permittivity rests on a soft mode, and is very sensitive to the lattice and the temperature."]}}, "with_frozen_ions": {"method": "r²SCAN+rVV10, on 4×4 k-points with 0.026 eV of Fermi–Dirac smearing. A charged sheet over the film draws in 3×10¹² electrons per cm², and the values come from a straight line through the potential's change in the film. The ions are frozen.", "program": "Our DFT code (PAW, 500 eV)", "known_error": "The inverse capacitance depends on the model by several m²/F. Two of CaF₂ on Si(111), with 20 and 30 Å of Si, differ by 3.2. Four of SiO₂ on Si(001), with different bonding, were nearly 5 apart in a trial, which missed our bar of 2.9. The permittivity's error is unknown here. In thicker, unstrained crystalline films on metals it was 5% too high on average.", "warnings": ["Some of these results are doubtful; see the notes after them."], "errors_from_the_lines_bend_and_any_leak_alone": {"permittivity": 0.08, "inverse_capacitance_m2_per_F": 0.2}, "electronic_permittivity": 5.51, "inverse_interface_capacitance_m2_per_F": 15.6, "added_oxide_thickness_A": 5.4, "notes_on_the_results": {"warnings": ["The gate stack's results may be inaccurate because the permittivity varies by 1.4% near the middle of the film. Use a thicker film of one material."]}}, "structure": {"about": "As relaxed above.", "cell_in_the_plane_A": [[7.693, 0.0], [0.0, 7.693]], "symbols": "Si Si Si Si Si Si Si Si Si Si Si Si Si Si Si Si Si Si Si Si Si Si Si Si Si Si Si Si Si Si Si Si Si Si Si Si Si Si Si Si Si Si Si Si Si Si Si Si Si Si Si Si Si Si Si Si Si Si Si Si Si Si Si Si H H H H H H H H O O O O O O Sr Sr O O O Sr O Sr Sr Sr Ti Ti O O Ti O Ti O O O O O O O O Sr O Sr Sr Sr Ti Ti O O Ti O Ti O O O O O O O O Sr O Sr Sr Sr Ti Ti O O Ti O Ti O O O O O O O O Sr O Sr Sr Sr", "positions_A": "0.35 3.85 27.74; 0.35 0.00 27.74; 3.50 0.00 27.74; 3.50 3.85 27.74; 0.02 5.77 26.40; 0.02 1.92 26.40; 3.83 5.77 26.40; 3.83 1.92 26.40; 1.92 5.77 25.01; 1.92 1.92 25.01; 5.77 5.77 25.07; 5.77 1.92 25.07; 1.92 3.85 23.66; 1.92 0.00 23.66; 5.77 0.00 23.71; 5.77 3.85 23.71; -0.01 3.85 22.33; -0.01 0.00 22.33; 3.86 0.00 22.33; 3.86 3.85 22.33; -0.01 5.77 20.97; -0.01 1.92 20.97; 3.85 5.77 20.97; 3.85 1.92 20.97; 1.92 5.77 19.62; 1.92 1.92 19.62; 5.77 5.77 19.61; 5.77 1.92 19.61; 1.92 3.85 18.26; 1.92 0.00 18.26; 5.77 0.00 18.25; 5.77 3.85 18.25; 0.00 3.85 16.90; 0.00 0.00 16.90; 3.84 0.00 16.90; 3.84 3.85 16.90; 0.00 5.77 15.54; 0.00 1.92 15.54; 3.84 5.77 15.54; 3.84 1.92 15.54; 1.92 5.77 14.18; 1.92 1.92 14.18; 5.77 5.77 14.19; 5.77 1.92 14.19; 1.92 3.85 12.83; 1.92 0.00 12.83; 5.77 0.00 12.83; 5.77 3.85 12.83; 0.00 3.85 11.47; 0.00 0.00 11.47; 3.85 0.00 11.47; 3.85 3.85 11.47; 0.00 5.77 10.11; 0.00 1.92 10.11; 3.85 5.77 10.11; 3.85 1.92 10.11; 1.92 5.77 8.75; 1.92 1.92 8.75; 5.77 5.77 8.75; 5.77 1.92 8.75; 1.92 3.85 7.41; 1.92 0.00 7.41; 5.77 0.00 7.41; 5.77 3.85 7.41; 0.80 3.85 6.50; 3.05 3.85 6.50; 0.80 0.00 6.50; 3.05 0.00 6.50; 4.64 0.00 6.50; 6.90 0.00 6.50; 4.64 3.85 6.50; 6.90 3.85 6.50; 7.26 3.85 29.15; 7.26 0.00 29.15; 4.28 0.00 29.15; 4.28 3.85 29.15; 1.92 3.85 28.11; 1.92 0.00 28.11; 5.77 5.77 29.24; 5.77 1.92 29.24; 1.92 1.92 43.45; 1.92 5.77 43.45; 5.77 1.92 43.45; 0.03 7.69 43.29; 5.77 5.77 43.45; 0.01 3.85 43.29; 3.83 7.69 43.29; 3.81 3.85 43.29; 1.92 1.92 41.50; 1.92 5.77 41.50; 2.12 7.69 41.49; 1.72 3.85 41.49; 5.77 1.92 41.55; -0.01 1.72 41.48; 5.77 5.77 41.55; -0.01 5.97 41.48; 5.56 7.69 41.48; 5.97 3.85 41.48; 3.85 2.13 41.48; 3.85 5.57 41.48; 1.92 1.92 39.52; 1.92 5.77 39.52; 5.77 1.92 39.48; 0.00 7.69 39.47; 5.77 5.77 39.48; 0.01 3.85 39.47; 3.83 7.69 39.47; 3.84 3.85 39.47; 1.92 1.92 37.51; 1.92 5.77 37.51; 1.72 7.69 37.56; 2.12 3.85 37.55; 5.77 1.92 37.56; -0.01 2.12 37.53; 5.77 5.77 37.56; -0.01 5.57 37.53; 5.96 7.69 37.50; 5.57 3.85 37.50; 3.85 1.73 37.53; 3.85 5.97 37.53; 1.92 1.92 35.59; 1.92 5.77 35.59; 5.77 1.92 35.53; 0.01 7.69 35.57; 5.77 5.77 35.53; -0.01 3.85 35.57; 3.85 7.69 35.57; 3.83 3.85 35.57; 1.92 1.92 33.53; 1.92 5.77 33.53; 2.08 7.69 33.62; 1.77 3.85 33.62; 5.77 1.92 33.58; -0.01 1.76 33.58; 5.77 5.77 33.58; -0.01 5.93 33.58; 5.60 7.69 33.54; 5.93 3.85 33.53; 3.85 2.08 33.58; 3.85 5.61 33.58; 1.92 1.92 31.65; 1.92 5.77 31.65; 5.77 1.92 31.55; 0.06 7.69 31.73; 5.77 5.77 31.55; 0.05 3.85 31.73; 3.79 7.69 31.73; 3.78 3.85 31.73"}, "run_times": ["r²SCAN+rVV10 relaxation of the stack in our DFT code (148 atoms): 582 s on 16 vCPUs (AMD EPYC).", "r²SCAN+rVV10 gating of the stack with frozen ions in our DFT code (148 atoms): 902 s on 16 vCPUs (AMD EPYC).", "r²SCAN+rVV10 gating of the stack with relaxed ions in our DFT code (148 atoms): 2,288 s on 32 vCPUs (AMD EPYC)."]}